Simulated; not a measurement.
{"material": "Pmmn CuTe(001) on Pnma Sb₂Se₃(101)", "family": "metals on semiconductors and insulators", "design": {"substrate": "Sb2Se3", "film": "CuTe", "fit": 1}, "method": "One abrupt interface between two stoichiometric slabs in vacuum, at 0 K, with the film strained to the substrate. Indices are on the axes of each space group's standard setting. Each crystal was relaxed beforehand in r²SCAN+rVV10 in VASP. The learned potential PET-MAD ranked its faces and endings, and with D3 chose the arrangement, and but for magnetic metals and some other magnets set the film's thinning and inner displacements and each slab's far face, which DFT holds as they are. r²SCAN+rVV10 in our DFT code (PAW, 480 eV, dipole correction) relaxed up to 6 Å on each side of the interface, and the same atoms of each slab alone, for up to three pairs of endings. The values are those of the pair with the highest work of separation less the cost of its two cuts, which is the potential's less what the bare slabs gain in DFT. Band edges are those of the unstrained bulk crystals in HSE06, plus any spin–orbit shift from r²SCAN in VASP, lined up by the atoms' potentials in each slab's middle, and followed to the interface along any field there.", "check_against_measurements": {"summary": "The barriers were compared with published measurements on 249 pairs, whatever face was measured and with a pair's two barriers related by its measured gap, and were 0.45 eV off for electrons and 0.53 for holes (root mean square), with the largest misses on wide gaps. Their differences between two substrates under one metal beat predicting none, though for electrons only narrowly without the gaps of over 5 eV, but those between two metals on one substrate didn't: they were 0.44 eV off against 0.38, though 70% of those measured at 0.2 eV or more had the right sign. The works were compared with those of 62 pairs, mostly from liquid drops on ceramics or glass and then raised by 28% (the median by which the solid metals' calculated surface energies exceed their liquids' measured surface tensions), and were 0.76 J/m² too high on average, most of all on nitrides, SiC and diamond, and their differences were worse than predicting none (1.04 against 0.54 J/m²). The dipole is unchecked. Where two metals' barriers were calculated to differ by 0.65 eV or more, the measured difference was typically a third of that, so a ranking of metals is the calculation's, and may not hold in real contacts. The 25 electron barriers that were calculated at 0.6 eV or less, with 1.5 eV or more for holes, were 0.5 eV too low on average. About a fifth of the library was added after this comparison: most of its magnets, ordered alloys and semimetals, every crystal of over 24 atoms, and those with Pr, Nd or a noble gas. Eleven electron barriers with those metals, seven of them Cr's, were then 0.77 eV off, or 0.43 without Cr on BN, which was 2.2 eV too low. Three more were stopped unfinished.", "properties": {"electron barrier": {"bar": "missed, with an error in a change of substrate of 0.63 eV, against a bar of 0.40 and 1.31 for predicting no change", "least_change_taken_as_resolved": "0.65 eV"}, "hole barrier": {"bar": "missed, with an error in a change of substrate of 0.80 eV, against a bar of 0.40 and 1.71 for predicting no change", "least_change_taken_as_resolved": "0.8 eV"}}, "failed": {"a barrier's change between two metals on one substrate": "an error of 0.44 eV, against a bar of 0.40 and 0.38 for predicting no change", "work of separation": "an error in a change of 1.04 J/m², against a bar of 0.45 and 0.54 for predicting no change"}}, "warnings": ["Nothing tests how far the two crystals would react in time, or whether this interface could be grown. Other faces, endings or oxygen contents can give very different values."], "caution": "Some of these results are doubtful; see the notes after them.", "substrate": {"formula": "Sb2Se3", "space_group": "Pnma", "lattice_lengths_A": [11.993, 3.991, 11.636], "face": "(101)", "cells_in_the_ending": 1, "outer_planes_before_relaxing": "Se, Se at 1.4 Å, Sb at 1.8 Å, SbSe at 2.2 Å", "on_the_relaxed_bare_face": "each element's outermost atom lies at a depth of 0.0 Å for Se and 1.7 Å for Sb", "hse06_gap_eV": 1.34, "r2scan_rvv10_gap_without_spin_orbit_coupling_eV": 1.12, "spin_orbit_coupling_included": true, "bare_ionisation_energy_eV": 5.89, "bare_electron_affinity_eV": 4.55}, "film": {"formula": "CuTe", "space_group": "Pmmn", "lattice_lengths_A": [3.195, 3.984, 7.101], "face": "(001)", "cells_in_the_ending": 1, "outer_planes_before_relaxing": "Te, Cu at 1.7 Å, Cu at 2.2 Å", "on_the_relaxed_bare_face": "each element's outermost atom lies at a depth of 0.0 Å for Te and 1.7 Å for Cu", "note": "The lattice lengths are the unstrained crystal's, and the bare levels the strained film's.", "bare_work_function_eV": 4.84}, "fit": "5 cells of CuTe(001) on 1 of Sb₂Se₃(101), with [010] along [010], in 66.7 Å² and 100 atoms; the film is strained by +4.6% and +0.2% in the plane and −3.2% along its normal", "values": {"electron_barrier_eV": 0.41, "hole_barrier_eV": 0.93, "work_of_separation_J_per_m2": 0.22, "shortest_distance_across_A": 3.56, "interface_dipole_eV": -0.12}, "standard_errors": {}, "definitions": {"electron_barrier_eV": "The substrate's conduction edge less the Fermi level.", "hole_barrier_eV": "The Fermi level less the substrate's valence edge.", "work_of_separation_J_per_m2": "The energy to part the interface into two relaxed slabs, with the film still strained.", "shortest_distance_across_A": "The shortest distance between an atom of the substrate and one of the film.", "interface_dipole_eV": "How far joining raises the film's levels against the substrate's, from where a common vacuum level puts them."}, "search": ["the learned potential PET-MAD, with D3's dispersion, relaxed 32 placings, and has a work of separation of 0.23 J/m² for this one", "Sb₂Se₃ ends, before relaxing and in one cell of its face, in Se, Se at 1.4 Å, Sb at 1.8 Å, SbSe at 2.2 Å", "CuTe ends, before relaxing and in one cell of its face, in Te, Cu at 1.7 Å, Cu at 2.2 Å"], "other_endings": [], "bonding": "shortest distance across 3.56 Å (Te–Se, the film's atom first); contacts within 1.17 times their covalent radii and 0.7 Å of both atoms' shortest: none", "structure": {"cell_A": [[3.991, 0.0, 0.0], [0.0, 16.71, 0.0], [0.0, 0.0, 51.84]], "symbols": "Se Se Sb Se Sb Sb Se Sb Se Se Se Se Sb Se Sb Sb Se Sb Se Se Se Se Sb Se Sb Sb Se Sb Se Se Se Se Sb Se Sb Sb Se Sb Se Se Se Se Sb Se Sb Sb Se Sb Se Se Se Se Sb Se Sb Sb Se Sb Se Se Te Cu Cu Te Te Cu Cu Te Te Cu Cu Te Te Cu Cu Te Te Cu Cu Te Te Cu Cu Te Te Cu Cu Te Te Cu Cu Te Te Cu Cu Te Te Cu Cu Te", "substrate_atoms": 60, "positions_from_the_learned_potential_A": [[3.0, 14.91, 6.67], [1.0, 11.79, 7.93], [1.0, 14.41, 8.33], [0.99, 8.28, 8.37], [2.98, 6.59, 8.83], [2.99, 11.04, 9.76], [1.0, 4.12, 9.79], [2.99, 2.0, 10.41], [3.0, 13.41, 10.77], [1.0, 0.18, 11.13], [2.99, 6.96, 11.42], [1.0, 10.4, 11.94], [0.99, 5.1, 12.17], [2.99, 2.97, 12.8], [1.0, 12.84, 12.82], [1.0, 0.63, 13.78], [2.99, 15.55, 13.94], [2.99, 9.5, 14.28], [2.99, 12.14, 14.66], [2.99, 6.31, 14.85], [1.0, 9.39, 16.07], [1.0, 3.56, 16.27], [1.0, 6.2, 16.65], [1.0, 0.15, 16.98], [2.99, 15.07, 17.15], [2.99, 2.85, 18.11], [1.0, 12.73, 18.13], [2.99, 10.6, 18.74], [2.99, 5.29, 19.02], [1.0, 8.78, 19.5], [2.99, 15.53, 19.78], [1.0, 2.3, 20.26], [1.0, 13.71, 20.54], [2.99, 11.58, 21.15], [1.0, 4.74, 21.17], [1.0, 9.23, 22.13], [2.99, 7.45, 22.3], [2.99, 1.4, 22.63], [2.99, 4.04, 23.01], [2.99, 14.92, 23.2], [1.0, 1.29, 24.43], [1.0, 12.16, 24.62], [1.0, 14.81, 25.0], [1.0, 8.76, 25.33], [2.99, 6.97, 25.5], [2.99, 11.46, 26.46], [1.0, 4.55, 26.57], [2.99, 2.45, 27.21], [3.0, 13.89, 27.41], [1.0, 0.58, 27.96], [2.99, 7.33, 28.18], [1.0, 10.87, 28.46], [1.0, 5.53, 28.97], [3.0, 3.42, 29.6], [1.0, 13.21, 29.56], [1.0, 0.94, 30.55], [3.0, 15.93, 30.96], [3.0, 9.74, 30.6], [3.0, 12.32, 31.34], [1.0, 8.89, 32.11], [1.03, 15.98, 45.17], [3.03, 15.98, 43.5], [1.04, 14.32, 43.09], [3.03, 14.31, 41.43], [1.03, 16.05, 38.4], [3.02, 16.02, 36.73], [1.03, 14.36, 36.36], [3.02, 14.33, 34.69], [1.03, 2.62, 45.17], [3.03, 2.62, 43.5], [1.04, 0.95, 43.09], [3.03, 0.95, 41.43], [1.03, 2.6, 38.4], [3.03, 2.61, 36.73], [1.03, 0.96, 36.29], [3.02, 0.97, 34.62], [1.03, 5.96, 45.17], [3.03, 5.96, 43.5], [1.04, 4.29, 43.09], [3.03, 4.29, 41.43], [1.03, 5.86, 38.45], [3.02, 5.86, 36.79], [1.03, 4.25, 36.3], [3.02, 4.28, 34.63], [1.03, 9.3, 45.17], [3.03, 9.3, 43.5], [1.04, 7.64, 43.09], [3.03, 7.63, 41.43], [1.03, 9.27, 38.46], [3.02, 9.27, 36.81], [1.03, 7.57, 36.43], [3.02, 7.58, 34.76], [1.03, 12.64, 45.17], [3.03, 12.64, 43.5], [1.04, 10.98, 43.09], [3.03, 10.97, 41.43], [1.03, 12.71, 38.45], [3.02, 12.71, 36.79], [1.02, 10.99, 36.46], [3.02, 10.98, 34.8]], "relaxed_positions_A": [[3.0, 14.91, 6.67], [1.0, 11.79, 7.93], [1.0, 14.41, 8.33], [0.99, 8.28, 8.37], [2.98, 6.59, 8.83], [2.99, 11.04, 9.76], [1.0, 4.12, 9.79], [2.99, 2.0, 10.41], [3.0, 13.41, 10.77], [1.0, 0.18, 11.13], [2.99, 6.96, 11.42], [1.0, 10.4, 11.94], [0.99, 5.1, 12.17], [2.99, 2.97, 12.8], [1.0, 12.84, 12.82], [1.0, 0.63, 13.78], [2.99, 15.55, 13.94], [2.99, 9.5, 14.28], [2.99, 12.14, 14.66], [2.99, 6.31, 14.85], [1.0, 9.39, 16.07], [1.0, 3.56, 16.27], [1.0, 6.2, 16.65], [1.0, 0.15, 16.98], [2.99, 15.07, 17.15], [2.99, 2.85, 18.11], [1.0, 12.73, 18.13], [2.99, 10.6, 18.74], [2.99, 5.29, 19.02], [1.0, 8.78, 19.5], [2.99, 15.53, 19.78], [1.0, 2.3, 20.26], [1.0, 13.71, 20.54], [2.99, 11.58, 21.15], [1.0, 4.74, 21.17], [1.0, 9.23, 22.13], [2.99, 7.45, 22.3], [2.99, 1.4, 22.63], [2.99, 4.04, 23.01], [2.99, 14.92, 23.2], [1.0, 1.29, 24.43], [1.0, 12.16, 24.62], [1.0, 14.81, 25.0], [1.0, 8.76, 25.33], [2.99, 6.97, 25.5], [2.99, 11.46, 26.46], [1.0, 4.54, 26.57], [2.99, 2.44, 27.21], [3.0, 13.88, 27.41], [1.0, 0.58, 27.99], [2.99, 7.36, 28.16], [1.0, 10.85, 28.46], [1.0, 5.54, 28.95], [2.99, 3.43, 29.59], [1.0, 13.2, 29.57], [1.0, 0.92, 30.58], [2.99, 15.91, 30.92], [3.0, 9.73, 30.66], [3.0, 12.31, 31.34], [1.01, 8.95, 32.22], [1.02, 15.97, 45.32], [3.02, 15.97, 43.65], [1.03, 14.31, 43.24], [3.02, 14.3, 41.59], [1.03, 16.07, 38.44], [3.02, 16.07, 36.77], [1.03, 14.43, 36.36], [3.02, 14.37, 34.7], [1.02, 2.6, 45.32], [3.02, 2.6, 43.65], [1.03, 0.94, 43.24], [3.02, 0.93, 41.59], [1.03, 2.57, 38.42], [3.02, 2.55, 36.75], [1.03, 0.96, 36.26], [3.02, 0.95, 34.6], [1.02, 5.95, 45.32], [3.02, 5.95, 43.65], [1.03, 4.28, 43.24], [3.02, 4.28, 41.59], [1.02, 5.78, 38.45], [3.02, 5.77, 36.8], [1.03, 4.16, 36.28], [3.02, 4.23, 34.62], [1.02, 9.29, 45.32], [3.02, 9.29, 43.65], [1.03, 7.62, 43.24], [3.02, 7.62, 41.59], [1.02, 9.24, 38.43], [3.02, 9.25, 36.78], [1.02, 7.51, 36.45], [3.02, 7.5, 34.8], [1.02, 12.63, 45.32], [3.02, 12.63, 43.65], [1.03, 10.97, 43.24], [3.02, 10.96, 41.59], [1.03, 12.77, 38.46], [3.02, 12.76, 36.82], [1.02, 11.01, 36.5], [3.02, 11.03, 34.85]], "largest_force_eV_per_A": 0.027}, "notes_on_the_results": {"known_limit": "Against measurements of liquid metals on crystals with a gap, this method's works of separation did worse than predicting no change. They are those of ideal, clean faces, and can be many times the measured ones, above all on diamond, SiC and nitrides. "}, "run_times": ["structure search with the learned potential PET-MAD and D3 (100 atoms): 147 s on 16 vCPUs (AMD EPYC).", "r²SCAN+rVV10 potentials and edges of a bulk crystal in our DFT code (20 atoms): 27 s on 16 vCPUs (AMD EPYC).", "HSE06 band edges of a bulk crystal in our DFT code (20 atoms): 43 s on 16 vCPUs (AMD EPYC).", "r²SCAN+rVV10 relaxation of a slab in our DFT code, 3 runs (40 to 100 atoms): 44 to 427 s each on 16 vCPUs (Intel Xeon).", "r²SCAN+rVV10 single point of a slab in our DFT code, 3 runs (40 to 100 atoms): 35 to 381 s each on 16 vCPUs (Intel Xeon)."]}